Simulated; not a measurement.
{"property": "local vibrational modes of a defect", "host": "bixbyite Y₂O₃", "formula": "Y2O3", "defect": "Ge on a site of Y paired with Si on a site of Y", "symbol": "Ge_Y–Si_Y", "charge": "-2", "space_group_of_the_host": "Ia-3", "series": ["Local modes of Si on a site of Y paired with another defect, in bixbyite Y₂O₃", "Local modes of Ge_Y–Si_Y in bixbyite Y₂O₃, by charge", "Local modes of Ge_Y–Si_Y(-2) across hosts"], "method": "Every value is calculated by DFT, and not measured, in the plane-wave PAW program VASP 6.6.1, and is in the meta-GGA r²SCAN unless it's under another method's name. The cell has 80 sites, on the lattice of r²SCAN in our DFT code, with one mean-value k-point, a cutoff of 500 eV and the PAW files Ge_d, O_GW_new, Si and Y_sv. Its charge has a uniform background, and its forces no correction for that. Each run began with a rough one in PBEsol, from neutral atoms, whose mismatch in charge can set off a BRMIX warning there. The form and spin that it starts from were the lowest at this charge in HSE06, in a search of many sites, shapes and spins in our DFT code, on an earlier build, in which this charge is stable for some Fermi levels. That leaves out states whose carrier spreads into the host's bands. Such a search misses a lower form in about 4% of cases. r²SCAN relaxed that start, and moved the light atom (Si#1) by ±0.02 Å along three axes. The other force constants began as the perfect supercell's in r²SCAN, with guessed springs for new bonds. Those that a local mode needs were then calculated, by further moves along it, until at least 95% of it lay along calculated moves. That analysis is by our own code. To compare methods, the screened hybrid HSE06 and the GGAs PBEsol and RPBE were each set to relax the defect in that cell, and to move it there along the highest of those modes, up to three (only the highest of a degenerate set), allowing for a small change in their shape. All keep that one lattice. Each method's own would change its values. There is no dispersion term, spin–orbit coupling, temperature or zero-point expansion of the lattice.", "lab_check": "For modes of heavier atoms, r²SCAN passed a check against 45 measured lines in semiconductors, with none in an oxide. It found no mode for one. Its harmonic values of the rest were 2.0% off on average and 9% at worst, and its changes between defects in one host were 8% off, with the right sign in 269 of the 270 that were over 3%. HSE06 was about 2% off, and PBEsol and RPBE 3 to 4% too low. Over both H and heavier atoms, 45 isotope shifts were 4.6% off. Most of the measured lines were read in abstracts, reviews and tables, and no mode in a gap of the host's bands was among them.", "known_error": "In 95 defects in oxides, nitrides and other crystals with wide gaps, a cell of about twice this size changed local modes by 0.5% on average and 2.6% at most, but for one that relaxed otherwise. A 2×2×2 k-mesh changed those of about 120 defects by 0.2% on average and 3% at most. Harder PAW files at 950 eV changed 115 defects' modes by 0.5% on average and 7% at most. Moving every atom changed three defects' by at most 0.2%. A mode near a band's edge can count as local in one cell and not in another, and one can be missed if it's weakly localised, above all in a gap, or if it lies mostly on a displaced neighbour. Under 1,000 cm⁻¹ HSE06's values, which come from its forces, are now and then rough. ", "definitions": "A local mode here lies outside the perfect crystal's phonon bands (over 1% above their top, or in a gap and 2.5% clear of them), and has at least 30% of its kinetic energy on the light atoms and their neighbours. The defect's other atoms may have modes of their own, which are given apart, and only where they were calculated and lie over 2% above the bands. The point group is that of the atoms within about 3 Å of the defect, to 0.05 Å. Modes that it makes degenerate are given as one, at their mean, since the cell's shape and its k-points can split them, and can lower the point group too. Wavenumbers are harmonic unless they're called anharmonic, and are for each element's commonest isotope. Whether a mode shows in infrared absorption or Raman scattering isn't calculated. A light atom's force constants and own wavenumbers are with every other atom held, along its three principal axes, and aren't lines of a spectrum. Its quartiles are those of the wavenumbers among which its kinetic energy along that axis is shared once all atoms move. Inside the host's bands these are rough, since they rest mostly on the perfect crystal's force constants, and are no sharp lines. A small v is a vacancy.", "structure_in_r²SCAN": {"shape": "One Ge lies 0.66 Å from a 6-fold site of Y, with 2 O at 1.95 to 1.97 Å and 1 Si at 2.58 Å. One Si lies between the sites, with 3 O at 1.65 to 1.70 Å and 1 Ge at 2.58 Å. A 6-fold site of Y is empty, 3.70 Å from the Ge and 1.25 Å from the Si. Those two atoms are 2.58 Å apart.", "point_group": "C1", "atoms_Å": {"Si#1": "0.000 0.000 0.000", "O#2": "-1.637 -0.157 0.074", "O#3": "0.614 -0.515 1.488", "O#4": "0.752 1.438 -0.502", "Ge#5": "-0.262 -1.823 -1.808"}, "largest_force_left_eV/Å": 0.005}, "electrons_in_r²SCAN": {"net_spin_μB": 0, "least_gap_within_one_spin_at_the_k_point_eV": 2.6, "energies_of_other_net_spins_above_it_unrelaxed_eV": {"2 μB": 2.54}}, "top_of_the_host's_phonon_bands_in_r²SCAN": "619 cm⁻¹, from the force constants of a perfect cell of 160 sites. Those lack the long-range field of the longest longitudinal optical waves, which may lie higher, or in a gap. Without that field a gap among the optical bands can also close, and a mode in it then isn't listed.", "local_modes": [{"r²SCAN_wavenumber_cm⁻¹": 857, "degeneracy": 1, "lies": "38% above the host's phonon bands", "motion": "It mainly stretches O#2–Si#1.", "shares_of_its_kinetic_energy": {"O#2": 0.54, "Si#1": 0.4, "O#4": 0.02}, "moves_for_a_longest_of_1": {"Si#1": "0.64 0.13 -0.01", "O#2": "-1.00 -0.03 0.06", "O#3": "-0.05 0.00 -0.08", "O#4": "-0.10 -0.18 0.04"}, "changes_of_bonds_with_those_moves": {"Si#1–O#2": 1.65, "Si#1–O#3": -0.27, "Si#1–O#4": -0.6, "Si#1–Ge#5": 0.15}, "direction_of_Si#1's_move": "11° from a ⟨100⟩ direction", "isotopes_in_r²SCAN": [{"change": "³⁰Si in place of ²⁸Si at Si#1", "wavenumber_cm⁻¹": 846, "shift_cm⁻¹": -11.5}, {"change": "¹⁸O in place of ¹⁶O at O#2", "wavenumber_cm⁻¹": 832, "shift_cm⁻¹": -25.2}], "by_method_cm⁻¹": {"r²SCAN": 857, "HSE06": 868, "PBEsol": 820, "RPBE": 826}, "methods'_range_as_%_of_their_mean": 5.7}, {"r²SCAN_wavenumber_cm⁻¹": 768, "degeneracy": 1, "lies": "24% above the host's phonon bands", "motion": "It mainly stretches O#3–Si#1.", "shares_of_its_kinetic_energy": {"O#3": 0.51, "Si#1": 0.37, "O#4": 0.05}, "moves_for_a_longest_of_1": {"Si#1": "-0.11 0.32 -0.55", "O#2": "-0.07 -0.04 0.03", "O#3": "0.36 -0.25 0.90", "O#4": "-0.08 -0.28 0.10"}, "changes_of_bonds_with_those_moves": {"Si#1–O#3": 1.62, "Si#1–O#4": -0.69, "Si#1–Ge#5": -0.18}, "direction_of_Si#1's_move": "17° from a ⟨110⟩ direction", "isotopes_in_r²SCAN": [{"change": "³⁰Si in place of ²⁸Si at Si#1", "wavenumber_cm⁻¹": 759, "shift_cm⁻¹": -9.3}, {"change": "¹⁸O in place of ¹⁶O at O#3", "wavenumber_cm⁻¹": 748, "shift_cm⁻¹": -19.8}], "by_method_cm⁻¹": {"r²SCAN": 768, "HSE06": 778, "PBEsol": 733, "RPBE": 739}, "methods'_range_as_%_of_their_mean": 6.0}, {"r²SCAN_wavenumber_cm⁻¹": 709, "degeneracy": 1, "lies": "15% above the host's phonon bands", "motion": "It mainly stretches O#4–Si#1.", "shares_of_its_kinetic_energy": {"O#4": 0.46, "Si#1": 0.2, "O#2": 0.11, "O#3": 0.1}, "moves_for_a_longest_of_1": {"Si#1": "-0.07 -0.48 -0.08", "O#2": "-0.48 0.03 0.00", "O#3": "0.22 -0.07 0.42", "O#4": "0.33 0.92 -0.21"}, "changes_of_bonds_with_those_moves": {"Si#1–O#2": 0.36, "Si#1–O#3": 0.42, "Si#1–O#4": 1.4, "Si#1–Ge#5": -0.44}, "isotopes_in_r²SCAN": [{"change": "³⁰Si in place of ²⁸Si at Si#1", "wavenumber_cm⁻¹": 704, "shift_cm⁻¹": -4.7}, {"change": "¹⁸O in place of ¹⁶O at O#4", "wavenumber_cm⁻¹": 690, "shift_cm⁻¹": -18.6}], "by_method_cm⁻¹": {"r²SCAN": 709, "HSE06": 721, "PBEsol": 678, "RPBE": 685}, "methods'_range_as_%_of_their_mean": 6.1}], "light_atoms_in_r²SCAN": [{"atom": "Si#1", "neighbours_Å": {"O#2": 1.647, "O#3": 1.69, "O#4": 1.698, "Ge#5": 2.581}, "principal_axes": [{"axis": "-0.95 -0.31 -0.01", "force_constant_eV/Å²": 37.7, "own_wavenumber_cm⁻¹": 605, "quartiles_cm⁻¹": [240, 460, 860]}, {"axis": "0.18 -0.59 0.78", "force_constant_eV/Å²": 30.3, "own_wavenumber_cm⁻¹": 543, "quartiles_cm⁻¹": [240, 430, 770]}, {"axis": "-0.25 0.74 0.62", "force_constant_eV/Å²": 20.1, "own_wavenumber_cm⁻¹": 442, "quartiles_cm⁻¹": [290, 370, 540]}]}], "bonds_by_method_Å": {"mean from Si#1 to O#2, O#3 and O#4": {"r²SCAN": 1.678, "HSE06": 1.675, "PBEsol": 1.694, "RPBE": 1.695}}, "host_crystal": {"primitive_cell_Å": ["5.3045 5.3045 5.3045", "5.3045 -5.3045 -5.3045", "-5.3045 5.3045 -5.3045"], "supercell_matrices": {"80 sites": [[1, 0, 1], [0, 1, 1], [-1, -1, 0]]}}, "run_times": ["r²SCAN relaxation, force constants and local modes, in VASP, in the small cell (80 atoms): 3,656 s on 16 vCPUs (AMD EPYC).", "HSE06 relaxation and displacements, in VASP, in the small cell (80 atoms): 4,059 s on 32 vCPUs (AMD EPYC).", "PBEsol relaxation and displacements, in VASP, in the small cell (80 atoms): 723 s on 16 vCPUs (AMD EPYC).", "RPBE relaxation and displacements, in VASP, in the small cell (80 atoms): 807 s on 16 vCPUs (Intel Xeon).", "r²SCAN single point at another spin, in VASP, in the small cell (80 atoms): 267 s on 16 vCPUs (AMD EPYC)."]}